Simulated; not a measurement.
{"material": "amorphous Si₈₀Al₂₀ oxynitride with 10% N", "family": "silicate, aluminate and oxynitride glasses", "design": {"Al": 20, "Mg": 0, "Sr": 0, "La": 0, "Y": 0, "Sc": 0, "Ta": 0, "Ti": 0, "nitrogen": 10}, "nominal_atomic_percent": {"Si": 28.48, "Al": 7.12, "O": 57.97, "N": 6.44}, "method": "One small cell of this glass, which a learned potential quenched from the melt. r²SCAN in the DFT code relaxed the atoms without spin, in a cell whose volume the potential had set, and HSE06 was run on the result. A gap lies between a cell's highest filled and lowest empty levels at Γ, so tail and defect states count. The formation energy is from the elements' crystals and O₂ and N₂ molecules, with no correction. The quench is many orders of magnitude faster than any real melt's, and the glass has no hydrogen or pores, so a deposited film may be denser or lighter. This composition may crystallise, unmix or lose nitrogen when it is really melted.", "check_against_measurements": "None of these values has been checked against measurements.", "atoms_in_the_cell": {"Al": 5, "N": 5, "O": 46, "Si": 23}, "shows_crystalline_order": false, "formation_energy_ev_per_atom": -2.692, "r2scan_gap_ev": 4.662, "hse06_gap_ev": 5.645, "relaxation": {"converged": true, "steps": 6, "energy_change_ev": -0.097, "largest_force_left_ev_per_angstrom": 0.041}, "structure_from_the_learned_potential": {"cubic_cell_side_angstrom": 10.373, "positions_angstrom": {"Al": [[2.489, 6.189, 10.361], [0.928, 8.357, 1.921], [1.686, 7.164, 7.52], [6.155, 2.093, 9.423], [1.581, 0.947, 1.621]], "N": [[0.274, 3.764, 4.558], [4.266, 5.741, 0.423], [1.003, 5.406, 7.023], [0.081, 2.843, 8.265], [8.032, 1.316, 7.16]], "O": [[7.769, 3.0, 9.123], [1.653, 7.017, 1.215], [8.469, 3.9, 6.786], [9.649, 3.235, 2.444], [7.791, 4.042, 4.319], [3.837, 9.758, 8.635], [9.355, 5.101, 9.003], [3.643, 0.329, 6.228], [4.274, 6.318, 5.602], [4.239, 5.208, 3.18], [5.164, 3.355, 9.917], [4.905, 10.056, 1.963], [1.888, 6.017, 4.488], [6.673, 5.431, 9.33], [1.573, 4.935, 9.577], [7.356, 9.286, 1.339], [1.124, 1.302, 0.036], [2.966, 7.323, 8.945], [0.349, 8.664, 3.55], [2.529, 1.618, 8.252], [2.011, 2.494, 2.416], [8.025, 4.581, 0.932], [1.255, 0.0, 5.302], [9.025, 0.107, 4.734], [6.553, 5.537, 6.303], [6.414, 6.254, 2.179], [8.996, 5.791, 3.029], [8.831, 9.064, 6.863], [2.435, 8.28, 6.413], [2.898, 4.045, 5.338], [10.085, 9.263, 1.084], [0.348, 0.96, 3.077], [0.173, 0.19, 8.232], [3.449, 9.35, 4.142], [4.535, 5.136, 8.044], [4.147, 7.632, 2.352], [0.34, 7.892, 8.304], [6.184, 0.676, 10.283], [8.565, 7.114, 0.816], [5.278, 8.487, 10.208], [6.558, 0.055, 5.755], [5.302, 1.449, 7.848], [2.319, 9.681, 1.859], [8.579, 9.092, 9.377], [6.132, 2.902, 5.898], [5.27, 7.6, 7.684]], "Si": [[4.358, 8.247, 8.877], [3.742, 9.153, 2.591], [0.63, 2.681, 3.209], [3.426, 5.416, 4.554], [5.106, 4.915, 9.582], [6.391, 1.462, 6.565], [2.671, 9.58, 5.53], [5.926, 9.719, 0.731], [0.988, 1.478, 8.832], [8.199, 10.308, 6.098], [3.748, 0.716, 7.766], [8.009, 4.617, 9.705], [5.169, 6.147, 6.928], [7.201, 4.152, 5.806], [8.676, 8.718, 0.578], [0.478, 4.592, 8.462], [4.786, 6.183, 1.975], [0.122, 10.098, 4.189], [9.737, 9.136, 8.239], [8.833, 2.677, 7.779], [1.374, 4.756, 5.484], [7.958, 5.989, 1.777], [9.243, 4.3, 3.636]]}}, "structure_relaxed_by_dft": {"cubic_cell_side_angstrom": 10.373, "positions_angstrom": {"Al": [[2.466, 6.174, 0.025], [0.919, 8.377, 1.912], [1.673, 7.163, 7.535], [6.148, 2.077, 9.427], [1.625, 0.994, 1.63]], "N": [[0.278, 3.838, 4.521], [4.245, 5.712, 0.43], [1.032, 5.398, 7.029], [0.098, 2.83, 8.28], [8.037, 1.314, 7.169]], "O": [[7.765, 2.991, 9.135], [1.608, 7.003, 1.235], [8.493, 3.875, 6.799], [9.564, 3.172, 2.497], [7.781, 4.108, 4.359], [3.816, 9.757, 8.644], [9.353, 5.091, 8.99], [3.676, 0.296, 6.209], [4.297, 6.285, 5.621], [4.248, 5.227, 3.184], [5.126, 3.321, 9.896], [4.917, 10.077, 1.971], [1.923, 6.056, 4.506], [6.643, 5.403, 9.315], [1.556, 4.918, 9.599], [7.349, 9.261, 1.332], [1.182, 1.294, 0.027], [2.936, 7.319, 8.974], [0.351, 8.692, 3.543], [2.533, 1.616, 8.205], [1.963, 2.595, 2.357], [8.02, 4.584, 0.913], [1.274, 10.358, 5.328], [9.056, 0.168, 4.744], [6.571, 5.535, 6.385], [6.417, 6.272, 2.133], [9.0, 5.787, 2.98], [8.852, 9.066, 6.842], [2.435, 8.275, 6.441], [2.887, 4.044, 5.304], [10.074, 9.269, 1.059], [0.417, 0.985, 3.1], [0.193, 0.166, 8.239], [3.453, 9.291, 4.147], [4.49, 5.13, 8.055], [4.148, 7.639, 2.317], [0.322, 7.881, 8.326], [6.174, 0.639, 10.249], [8.583, 7.109, 0.771], [5.248, 8.479, 10.222], [6.589, 0.072, 5.725], [5.302, 1.433, 7.828], [2.332, 9.703, 1.858], [8.557, 9.107, 9.362], [6.151, 2.918, 5.932], [5.247, 7.595, 7.708]], "Si": [[4.326, 8.239, 8.896], [3.745, 9.156, 2.586], [0.607, 2.718, 3.2], [3.441, 5.416, 4.557], [5.074, 4.89, 9.582], [6.407, 1.461, 6.558], [2.68, 9.551, 5.535], [5.918, 9.703, 0.734], [1.012, 1.45, 8.828], [8.221, 10.325, 6.096], [3.75, 0.694, 7.746], [7.998, 4.624, 9.687], [5.164, 6.137, 6.962], [7.217, 4.167, 5.854], [8.669, 8.719, 0.557], [0.487, 4.584, 8.461], [4.788, 6.185, 1.965], [0.148, 10.12, 4.192], [9.727, 9.124, 8.238], [8.847, 2.658, 7.803], [1.386, 4.79, 5.471], [7.959, 5.994, 1.74], [9.21, 4.311, 3.626]]}}, "run_times": ["a learned potential's quench at 7 K/ps in LAMMPS, 4 melts to a run, 4 runs (399 atoms): 3,912 to 4,726 s each on 4 vCPUs (AMD EPYC).", "a learned potential's quench of 6 small cells in LAMMPS (79 atoms): 247 s on 4 vCPUs (AMD EPYC).", "r²SCAN relaxation, 6 runs (79 to 81 atoms): 22 to 45 s each on 16 vCPUs (AMD EPYC, Intel Xeon).", "r²SCAN single point, 6 runs (79 to 81 atoms): 5 to 18 s each on 16 vCPUs (AMD EPYC, Intel Xeon).", "HSE06 single point, 6 runs (79 to 81 atoms): 12 to 35 s each on 16 vCPUs (AMD EPYC, Intel Xeon)."]}